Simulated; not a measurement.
{"series": "Vacancies, alone or with a guest, diffusing along the coincidence interface of Si-terminated CoSi2(111) with N-terminated wurtzite AlN(000-1)", "what_changes": "the moving element", "about": "These values are gathered from the members' own records, and the series may have further members that aren't given here. A pair of members is compared in the methods that have both. The methods disagree on it if two put it in opposite orders, each by more than any stated margin, and it's otherwise too close to tell if one is within that margin. Signs are counted likewise. A percentage is null where the mean size is within the margin. Agreement between methods doesn't show that they're right.", "quantities": [{"quantity": "migration barrier in the easiest direction, in eV", "methods_and_checks": ["r²SCAN forms and saddles in the DFT code, from a learned potential's search, with the other methods as single points on those structures, scaled to their own lattices. They're at 0 K, with one defect in a small periodic cell. Each migration barrier counts from the lowest state in its own cell, so an interface that binds the mover can have a higher one than the crystal and still carry more. A migration barrier leaves out the cost of forming the defect. Antisites weren't sought beside a guest, while one of the host's own defects stands for any small group that was found with that atom less or more. Guests weren't tried inside the liner or cap. This sort missed its lab check, of activation energies along wires' interfaces. Differences between liners or caps were off by 0.39 eV, or 128% of their measured size. Real liners and caps are often amorphous, and ours are crystals. "], "members": [{"member": "the Si vacancy", "r²SCAN": 1.9, "PBEsol": 1.73, "RPBE": 1.7}, {"member": "S in place of Co, with one Co vacancy", "note": "For S in place of Co, with one Co vacancy, at the interface: its route along [-101] passes a form with an atom on another element's site, and such routes weren't sought systematically. For S in place of Co, with one Co vacancy, at the interface: the final single point at its highest point along [-101] is magnetic, which lowers it by 0.09 eV in r²SCAN, and it wasn't relaxed in that state. At the interface a lone Co vacancy's lowest route passes through antisites in r²SCAN. Those weren't sought systematically beside the guest, so the guest's barrier may be too high, and its values don't compare with that vacancy's.", "r²SCAN": 3.33, "PBEsol": 3.07, "RPBE": 2.93}, {"member": "S in place of Si, with one Si vacancy", "note": "At the interface a lone Si vacancy's lowest route passes through antisites in r²SCAN. Those weren't sought systematically beside the guest, so the guest's barrier may be too high, and its values don't compare with that vacancy's.", "r²SCAN": 3.07, "PBEsol": 2.93, "RPBE": 2.59}, {"member": "the Co vacancy", "r²SCAN": 2.26, "PBEsol": 1.85, "RPBE": 1.99}], "agreement": {"margin": 0.05, "all methods": {"on_each_member's_sign": {"agree": 4, "disagree": 0}, "on_each_pair's_order": {"agree": 6, "disagree": 0}}, "PBEsol against r²SCAN": {"on_each_member's_sign": {"agree": 4, "disagree": 0}, "on_each_pair's_order": {"agree": 6, "disagree": 0}, "mean_difference": -0.245, "mean_absolute_difference_as_percent_of_the_mean_size": 9.3, "mean_absolute_difference_in_changes_between_members_as_percent_of_their_mean_size": 17.6}, "RPBE against r²SCAN": {"on_each_member's_sign": {"agree": 4, "disagree": 0}, "on_each_pair's_order": {"agree": 6, "disagree": 0}, "mean_difference": -0.337, "mean_absolute_difference_as_percent_of_the_mean_size": 12.8, "mean_absolute_difference_in_changes_between_members_as_percent_of_their_mean_size": 19.0}}}, {"quantity": "segregation energy of the lowest state, in eV (negative where it's bound)", "methods_and_checks": [{"for": ["the Si vacancy", "S in place of Co, with one Co vacancy"], "about": "r²SCAN forms and saddles in the DFT code, from a learned potential's search, with the other methods as single points on those structures, scaled to their own lattices. They're at 0 K, with one defect in a small periodic cell. Each migration barrier counts from the lowest state in its own cell, so an interface that binds the mover can have a higher one than the crystal and still carry more. A migration barrier leaves out the cost of forming the defect. Antisites weren't sought beside a guest, while one of the host's own defects stands for any small group that was found with that atom less or more. Guests weren't tried inside the liner or cap. This sort missed its lab check, of activation energies along wires' interfaces. Differences between liners or caps were off by 0.39 eV, or 128% of their measured size. Real liners and caps are often amorphous, and ours are crystals. The perfect crystal's energy, from which a segregation energy counts, is corrected to a cell of 324 sites, by r²SCAN's change there, in every method. "}, {"for": ["S in place of Si, with one Si vacancy", "the Co vacancy"], "about": "r²SCAN forms and saddles in the DFT code, from a learned potential's search, with the other methods as single points on those structures, scaled to their own lattices. They're at 0 K, with one defect in a small periodic cell. Each migration barrier counts from the lowest state in its own cell, so an interface that binds the mover can have a higher one than the crystal and still carry more. A migration barrier leaves out the cost of forming the defect. Antisites weren't sought beside a guest, while one of the host's own defects stands for any small group that was found with that atom less or more. Guests weren't tried inside the liner or cap. This sort missed its lab check, of activation energies along wires' interfaces. Differences between liners or caps were off by 0.39 eV, or 128% of their measured size. Real liners and caps are often amorphous, and ours are crystals. "}], "members": [{"member": "the Si vacancy", "r²SCAN": -1.97, "PBEsol": -1.76, "RPBE": -1.79}, {"member": "S in place of Co, with one Co vacancy", "note": "For S in place of Co, with one Co vacancy, at the interface: its route along [-101] passes a form with an atom on another element's site, and such routes weren't sought systematically. For S in place of Co, with one Co vacancy, at the interface: the final single point at its highest point along [-101] is magnetic, which lowers it by 0.09 eV in r²SCAN, and it wasn't relaxed in that state. For S in place of Co, with one Co vacancy, in the perfect crystal: its route in any direction passes a form with an atom on another element's site, and such routes weren't sought systematically. At the interface a lone Co vacancy's lowest route passes through antisites in r²SCAN. Those weren't sought systematically beside the guest, so the guest's barrier may be too high, and its values don't compare with that vacancy's.", "r²SCAN": -2.65, "PBEsol": -2.09, "RPBE": -2.4}, {"member": "S in place of Si, with one Si vacancy", "note": "At the interface a lone Si vacancy's lowest route passes through antisites in r²SCAN. Those weren't sought systematically beside the guest, so the guest's barrier may be too high, and its values don't compare with that vacancy's.", "r²SCAN": -2.1, "PBEsol": -1.95, "RPBE": -1.84}, {"member": "the Co vacancy", "r²SCAN": -1.26, "PBEsol": -1.08, "RPBE": -1.18}], "agreement": {"margin": 0.05, "all methods": {"on_each_member's_sign": {"agree": 4, "disagree": 0}, "on_each_pair's_order": {"agree": 5, "disagree": 0, "too_close_to_tell": 1}}, "PBEsol against r²SCAN": {"on_each_member's_sign": {"agree": 4, "disagree": 0}, "on_each_pair's_order": {"agree": 6, "disagree": 0}, "mean_difference": 0.275, "mean_absolute_difference_as_percent_of_the_mean_size": 13.8, "mean_absolute_difference_in_changes_between_members_as_percent_of_their_mean_size": 29.3}, "RPBE against r²SCAN": {"on_each_member's_sign": {"agree": 4, "disagree": 0}, "on_each_pair's_order": {"agree": 5, "disagree": 0, "too_close_to_tell": 1}, "mean_difference": 0.193, "mean_absolute_difference_as_percent_of_the_mean_size": 9.6, "mean_absolute_difference_in_changes_between_members_as_percent_of_their_mean_size": 14.2}}}, {"quantity": "migration barrier in the easiest direction less the perfect crystal's, in eV", "methods_and_checks": ["r²SCAN forms and saddles in the DFT code, from a learned potential's search, with the other methods as single points on those structures, scaled to their own lattices. They're at 0 K, with one defect in a small periodic cell. Each migration barrier counts from the lowest state in its own cell, so an interface that binds the mover can have a higher one than the crystal and still carry more. A migration barrier leaves out the cost of forming the defect. Antisites weren't sought beside a guest, while one of the host's own defects stands for any small group that was found with that atom less or more. Guests weren't tried inside the liner or cap. This sort missed its lab check, of activation energies along wires' interfaces. Differences between liners or caps were off by 0.39 eV, or 128% of their measured size. Real liners and caps are often amorphous, and ours are crystals. "], "members": [{"member": "the Si vacancy", "r²SCAN": -0.01, "PBEsol": 0.0, "RPBE": 0.06}, {"member": "S in place of Co, with one Co vacancy", "note": "For S in place of Co, with one Co vacancy, at the interface: its route along [-101] passes a form with an atom on another element's site, and such routes weren't sought systematically. For S in place of Co, with one Co vacancy, at the interface: the final single point at its highest point along [-101] is magnetic, which lowers it by 0.09 eV in r²SCAN, and it wasn't relaxed in that state. For S in place of Co, with one Co vacancy, in the perfect crystal: its route in any direction passes a form with an atom on another element's site, and such routes weren't sought systematically. At the interface a lone Co vacancy's lowest route passes through antisites in r²SCAN. Those weren't sought systematically beside the guest, so the guest's barrier may be too high, and its values don't compare with that vacancy's.", "r²SCAN": 0.92, "PBEsol": 0.72, "RPBE": 0.83}, {"member": "S in place of Si, with one Si vacancy", "note": "At the interface a lone Si vacancy's lowest route passes through antisites in r²SCAN. Those weren't sought systematically beside the guest, so the guest's barrier may be too high, and its values don't compare with that vacancy's.", "r²SCAN": 0.99, "PBEsol": 1.06, "RPBE": 0.86}, {"member": "the Co vacancy", "r²SCAN": -0.37, "PBEsol": -0.71, "RPBE": -0.33}], "agreement": {"margin": 0.05, "all methods": {"on_each_member's_sign": {"agree": 3, "disagree": 0, "too_close_to_tell": 1}, "on_each_pair's_order": {"agree": 5, "disagree": 0, "too_close_to_tell": 1}}, "PBEsol against r²SCAN": {"on_each_member's_sign": {"agree": 3, "disagree": 0, "too_close_to_tell": 1}, "on_each_pair's_order": {"agree": 6, "disagree": 0}, "mean_difference": -0.115, "mean_absolute_difference_as_percent_of_the_mean_size": 27.1, "mean_absolute_difference_in_changes_between_members_as_percent_of_their_mean_size": 28.7}, "RPBE against r²SCAN": {"on_each_member's_sign": {"agree": 3, "disagree": 0, "too_close_to_tell": 1}, "on_each_pair's_order": {"agree": 5, "disagree": 0, "too_close_to_tell": 1}, "mean_difference": -0.0275, "mean_absolute_difference_as_percent_of_the_mean_size": 14.4, "mean_absolute_difference_in_changes_between_members_as_percent_of_their_mean_size": 14.6}}}, {"quantity": "activation energy of that mover's dilute flux in the easiest direction less the perfect crystal's, in eV (with the segregation energy counted)", "methods_and_checks": [{"for": ["the Si vacancy", "S in place of Co, with one Co vacancy"], "about": "r²SCAN forms and saddles in the DFT code, from a learned potential's search, with the other methods as single points on those structures, scaled to their own lattices. They're at 0 K, with one defect in a small periodic cell. Each migration barrier counts from the lowest state in its own cell, so an interface that binds the mover can have a higher one than the crystal and still carry more. A migration barrier leaves out the cost of forming the defect. Antisites weren't sought beside a guest, while one of the host's own defects stands for any small group that was found with that atom less or more. Guests weren't tried inside the liner or cap. This sort missed its lab check, of activation energies along wires' interfaces. Differences between liners or caps were off by 0.39 eV, or 128% of their measured size. Real liners and caps are often amorphous, and ours are crystals. The perfect crystal's energy, from which a segregation energy counts, is corrected to a cell of 324 sites, by r²SCAN's change there, in every method. "}, {"for": ["S in place of Si, with one Si vacancy", "the Co vacancy"], "about": "r²SCAN forms and saddles in the DFT code, from a learned potential's search, with the other methods as single points on those structures, scaled to their own lattices. They're at 0 K, with one defect in a small periodic cell. Each migration barrier counts from the lowest state in its own cell, so an interface that binds the mover can have a higher one than the crystal and still carry more. A migration barrier leaves out the cost of forming the defect. Antisites weren't sought beside a guest, while one of the host's own defects stands for any small group that was found with that atom less or more. Guests weren't tried inside the liner or cap. This sort missed its lab check, of activation energies along wires' interfaces. Differences between liners or caps were off by 0.39 eV, or 128% of their measured size. Real liners and caps are often amorphous, and ours are crystals. "}], "members": [{"member": "the Si vacancy", "r²SCAN": -1.99, "PBEsol": -1.76, "RPBE": -1.73}, {"member": "S in place of Co, with one Co vacancy", "note": "For S in place of Co, with one Co vacancy, at the interface: its route along [-101] passes a form with an atom on another element's site, and such routes weren't sought systematically. For S in place of Co, with one Co vacancy, at the interface: the final single point at its highest point along [-101] is magnetic, which lowers it by 0.09 eV in r²SCAN, and it wasn't relaxed in that state. For S in place of Co, with one Co vacancy, in the perfect crystal: its route in any direction passes a form with an atom on another element's site, and such routes weren't sought systematically. At the interface a lone Co vacancy's lowest route passes through antisites in r²SCAN. Those weren't sought systematically beside the guest, so the guest's barrier may be too high, and its values don't compare with that vacancy's.", "r²SCAN": -1.73, "PBEsol": -1.36, "RPBE": -1.58}, {"member": "S in place of Si, with one Si vacancy", "note": "At the interface a lone Si vacancy's lowest route passes through antisites in r²SCAN. Those weren't sought systematically beside the guest, so the guest's barrier may be too high, and its values don't compare with that vacancy's.", "r²SCAN": -1.12, "PBEsol": -0.89, "RPBE": -0.98}, {"member": "the Co vacancy", "r²SCAN": -1.63, "PBEsol": -1.78, "RPBE": -1.51}], "agreement": {"margin": 0.05, "all methods": {"on_each_member's_sign": {"agree": 4, "disagree": 0}, "on_each_pair's_order": {"agree": 4, "disagree": 1, "too_close_to_tell": 1}}, "PBEsol against r²SCAN": {"on_each_member's_sign": {"agree": 4, "disagree": 0}, "on_each_pair's_order": {"agree": 4, "disagree": 1, "too_close_to_tell": 1}, "mean_difference": 0.17, "mean_absolute_difference_as_percent_of_the_mean_size": 15.1, "mean_absolute_difference_in_changes_between_members_as_percent_of_their_mean_size": 57.6}, "RPBE against r²SCAN": {"on_each_member's_sign": {"agree": 4, "disagree": 0}, "on_each_pair's_order": {"agree": 6, "disagree": 0}, "mean_difference": 0.167, "mean_absolute_difference_as_percent_of_the_mean_size": 10.4, "mean_absolute_difference_in_changes_between_members_as_percent_of_their_mean_size": 15.9}}}]}